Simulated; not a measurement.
{"formula": "AgRhF7", "space_group": "Pnma", "property": "altermagnetism and spin splitting", "method": {"name": "r²SCAN", "program": "dft", "known_error": "Its classing of a given order agreed with a second analysis for all 137 antiferromagnets in our tests, so it is as sure as the calculated order and structure."}, "notes": ["The remaining notes are on the crystal's structure and ground state.", "r²SCAN can choose the wrong magnetic order, or give one to a crystal that really has none."], "caution": "The crystal's structure or ground state is in some doubt; see the notes after the results.", "structure": {"cell": {"a": 7.724, "b": 7.001, "c": 10.174}, "sites": [["Ag", "4c", 0.1489, 0.25, 0.2435], ["Rh", "4c", 0.307, 0.25, 0.5587], ["F", "4c", 0.0259, 0.25, 0.0149], ["F", "4c", 0.0928, 0.25, 0.6306], ["F", "4c", 0.4014, 0.25, 0.1898], ["F", "8d", 0.1182, 0.5631, 0.1808], ["F", "8d", 0.2385, 0.066, 0.4343]], "relaxed_in": "r²SCAN", "starting_structure": "a guess, made by putting other elements into another crystal's structure, and relaxing or resizing it with learned potentials"}, "values": {"is_altermagnet": false, "largest_spin_moment_within_a_sphere_μB": 0.99, "best_other_order_less_best_altermagnet_meV_per_magnetic_atom": -7.9}, "ground_state": {"method": "r²SCAN", "program": "dft", "energy_above_hull_meV_per_atom": 0, "magnetic_order": "antiferromagnetic"}, "notes_on_the_results": {"notes": ["In the calculated order, spins are opposed in all of the Rh–Rh pairs at 4.75 Å and in all at 5.48 Å. The real crystal's pattern can be another.", "It isn't an altermagnet, since an inversion takes one spin's atoms to the other's, which makes the two spins' bands the same at every k-point. Of the orders that were searched, the best altermagnet lies 7.9 meV per Rh higher. That compares the best order of each sort on the structure and k-points of the search's rougher runs, and so leaves out what each gains by relaxing.", "The remaining notes are on the crystal's structure and ground state.", "Without a U, the gap in r²SCAN of a compound with moments on an open d shell can be several times too narrow.", "The ground state leaves out spin–orbit coupling, which is strong on Rh, and can change or remove the moments, and with them the order and any gap."]}}